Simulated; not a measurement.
{"film": "amorphous In–Ga–Zn oxide (In:Ga:Zn = 5:1:3)", "defect": "one H in an oxygen vacancy", "series": "Single H atoms in oxygen vacancies in amorphous In–Ga–Zn oxide (In:Ga:Zn = 5:1:3), from site to site", "method": "Plane-wave PAW DFT in our DFT code, at the one k-point (¼, ¼, ¼) and at the film's own fixed lattice. r²SCAN found the structures, with the middle of a smooth cutoff at 330 eV in the searches and then at 540 eV. HSE06, DD-PBE0 and HISS are single points at those structures, at 510 eV. DD-PBE0 has 1/ε∞ = 0.255 of exact exchange, by the film's calculated ε∞, and HISS is a double range-separated hybrid. An even number of electrons was relaxed without spin, and then tested for a lower magnetic state in r²SCAN, but in the hybrids only at saddles with a narrow gap. \"HSE06, relaxed\" is no single point, but has each structure converged again in HSE06. At each charge DFT relaxed starting structures about the site, and for a full shell that stayed there a learned potential proposed more. The lowest form at the site was taken, which needn't be the lowest in the cell. Where hops were searched, it then settled, step by step, into any lower minimum that it reaches with its electrons kept, either over less than 0.2 eV or, if that minimum is no hop away, by a way no higher than its lowest hop. Values are for the settled form unless they say otherwise. Only forms with the H on metal were searched, and a hydroxyl beside trapped electrons may lie lower. Further electrons count as the defect's if a metal within 4.2 Å of the H has a good share of them, so their trap may be a new bond beside it. Some starts at −1 moved metals or an O by 1 to 3 Å to make room for one, and how fast such a form arises is unknown. The learned potential followed up only the first round of those starts, and only where that gave a new or lower form. A hop moves an O or H by over 1.5 Å to another site, or changes what an H is bonded to. It keeps any trapped electrons at every minimum and saddle on its way, and in r²SCAN has a barrier back of at least 0.15 eV. Its barrier is r²SCAN's highest saddle over the start, with no zero-point energy or correction for images. Where it has several, those within 0.1 eV of that one were tested too, and some lower ones, as where its prefactor is large. Its rate adds the waiting time over any of them that lengthens the wait by a quarter or more in some method. An untested one may still be the slowest. A rate is along that one way, and counts no time in any minimum but the start. A hop's end may fall further. A single hop may be undone, so these aren't the activation energies of diffusion. Climbing-image nudged elastic bands (NEBs) ran towards the likeliest neighbouring minima. A saddle was sought at each hump, and any that converged was relaxed down both sides, until saddles, or NEBs with no hump, joined the two ends, or a few rounds had run. The lowest hops found are given, with each sort of end in turn. Rates are from harmonic transition-state theory with quantum modes and no thermal expansion, times Skodje and Truhlar's tunnelling factor for a parabolic barrier. A prefactor is one saddle's rate divided by exp(−barrier/kT), so it includes the zero-point energy, which the barrier leaves out. Every method's rate has r²SCAN's prefactor, in which any other mode within 15 cm⁻¹ of zero counts as 15. The modes are the whole cell's, at the lower cutoff. Structures and charges are r²SCAN's. In, Ga and Zn count as bonded to O within 2.65, 2.35 and 2.5 Å, and to H within 2.45, 2.2 and 2.25. A bond to O is broken or made if it passes that by 0.15 Å on both sides. Coordinates are in Å from the O, the vacant site, the H or the middle of two H.", "film's_making": "The film is modelled by 6 cubic, periodic and stoichiometric cells of 168 atoms, with no surface and no hydrogen of their own. A learned potential cooled each from a melt, at 10 K/ps from 1,900 to 700 K, at no pressure. 2 more of this film's cells were dropped for beginning to crystallise. r²SCAN relaxed the cells to zero pressure, though a cube keeps a shear stress of about 1 GPa, and aged them: it put a vacancy (neutral, and +2) or a proton at each O, or a hydride beside each metal atom, relaxed, undid that and relaxed again, and kept any form that was over 0.04 eV lower with no O–O or metal–metal bond. A wider search can still find lower ones. A sputtered or ALD film isn't made so, and its structure may differ.", "known_errors": "At 34 sites r²SCAN's search was repeated with twice the effort and another seed. Of their 50 lowest barriers, 37 stayed within 0.05 eV. The rest moved by a median of 24%, and three several-fold, mostly as the defect began in another form. At the full cutoff and with opposite finite differences, 12 hops' r²SCAN prefactors moved by 0.08 of a decade (root mean square; 20%), but the harmonic approximation itself wasn't tested. Converged again in cells eight times as large, in r²SCAN at the lower cutoff, 61 barriers moved by 0.10 eV (root mean square; 12% of their mean), and most where the defect rearranges the film widely. Nine more had saddles whose filled level lay over r²SCAN's conduction edge or within 0.3 eV of it, and at least four of those ionised. Even with their electrons kept at the defect, the nine fell by 25% on average (17% in HSE06 at those structures), and two by over 75%. At the same structures, 31 r²SCAN barriers differed in VASP by 0.05 eV (root mean square; 6%). Against the RPA at the same structures, 36 barriers of defects with H were on average 12% lower in r²SCAN, and 7 to 8% in HSE06 and DD-PBE0, while HISS's scattered by 12%. For 24 of bare vacancies, the root mean square difference was 5% in HSE06 and DD-PBE0, 10% in r²SCAN and 14% in HISS.", "lab_check": "We found no measured barrier or rate that is known to be this defect's, so these values are unchecked. Models of films' anneals and transistors' drift that were built on like calculations have missed their tests against measurements.", "cell": {"atoms": "In40 Ga8 Zn24 O96", "side_Å": 12.97, "film's_density_g/cm³": 6.31}, "site": "cell 2, site 94 (In3Zn), an O that was chosen at random, apart from its cell's others", "charges": [{"charge": "+1", "start": {"vacant_O_site_in_the_perfect_film": {"its_metals_(and_how_many_O_each_has)": "In at 2.07 Å (6 O), Zn at 2.15 Å (5 O), In at 2.23 Å (6 O), In at 2.34 Å (6 O)", "Bader_charge_e": -1.27, "electron's_potential_energy_over_the_mean_at_O_eV": 0.31}, "hydrogen_is": "H on metal", "hydrogen": [{"nearest_O_Å": 2.835, "its_metals": "In at 1.85 Å (5 O), In at 2.05 Å (5 O)", "Bader_charge_e": -0.43}]}, "search": "48 relaxations at neighbouring places, 21 NEBs and 25 saddles", "ionising": "It can give electrons to the conduction band, as it becomes a hydroxyl. In r²SCAN the lowest such way found has its top 0.86 eV over the start. That is only an upper bound, and has no rate, since the band lies well over its true edge at this k-point. That way is lower than any hop that was found at this charge, so in r²SCAN it would probably ionise first.", "hops": [{"hop": "from H on metal to a hydroxyl", "saddles_on_the_way": 1, "H_moves_Å": [2.64], "film's_change": {"furthest_move": "O by 1.00 Å", "move_over_0.5_Å": "4 O, 3 In and 4 Zn", "bonds_broken": "5 In–O and 3 Zn–O", "bonds_made": "3 In–O and 2 Zn–O"}, "saddle": {"its_unstable_mode_moves_most": "H", "hydrogen": [{"nearest_O_Å": 1.548, "its_metals": "In at 1.79 Å (4 O), In at 2.35 Å (5 O)", "Bader_charge_e": -0.05}], "atoms_within_3.5_Å_of_the_moving_H_xyz": "H 0.00 0.00 0.00; O -1.32 -0.78 -0.22; In 1.66 -0.44 0.52; In -1.98 0.93 0.86; O 1.30 -1.30 -1.88; O -0.20 0.92 -2.52; Zn -1.50 -0.79 -2.28; O -1.29 2.53 -0.39; Zn -1.54 -1.99 1.48; O 1.63 -2.55 0.51; O 1.30 -0.64 2.73; O -1.69 -0.37 2.56; In 0.50 2.73 -1.59; In 0.37 -3.07 -1.04; Zn -0.19 0.67 3.27", "imaginary_wavenumber_cm⁻¹": 1019}, "end": {"hydrogen_is": "a hydroxyl", "hydrogen": [{"nearest_O_Å": 0.971, "next_O_Å": 2.22, "between_those_O_Å": 3.06, "nearest_O's_metals": "In at 2.15 Å (5 O), Zn at 2.18 Å (5 O)", "Bader_charge_e": 0.54}], "trapped_electrons": {"of_the_highest_filled_level": "In with 3 O has 7% (and gains 0.65 e), In with 3 O has 6% (and gains 0.55 e)", "closest_of_those_metals": "In–In at 2.85 Å, against 3.67 in the perfect film"}}, "end_over_the_start_eV": {"r²SCAN": -0.07, "HSE06": -0.27, "DD-PBE0": -0.27, "HISS": -0.26}, "barrier_eV": {"r²SCAN": 1.27, "HSE06": 1.26, "DD-PBE0": 1.27, "HISS": 1.39}, "barrier's_range_across_methods": {"eV": 0.13, "percent_of_their_mean": 10}, "repeats": [{"method": "r²SCAN in VASP 6.6.1, with its usual PAW potentials (In_d, Ga_d, Zn, O and H), at 600 eV and at the same k-point and structures. Where a filled level lies within 0.5 eV of the conduction edge, the lower of a singlet and a triplet is taken. A charged cell's PBEsol start warns of BRMIX, as it begins from neutral atoms.", "barrier_eV": 1.29}], "zero-point_change_eV": -0.02, "rates": {"100 °C": {"prefactor_THz": 56.0, "log10_of_the_rate_per_second": {"r²SCAN": -3.3, "HSE06": -3.2, "DD-PBE0": -3.4, "HISS": -5.0}, "range_in_decades": 1.8, "H's_rate_over_D's": 2.2}, "250 °C": {"prefactor_THz": 37.0, "log10_of_the_rate_per_second": {"r²SCAN": 1.4, "HSE06": 1.5, "DD-PBE0": 1.3, "HISS": 0.2}, "range_in_decades": 1.3, "H's_rate_over_D's": 1.7}, "400 °C": {"prefactor_THz": 31.0, "log10_of_the_rate_per_second": {"r²SCAN": 4.0, "HSE06": 4.1, "DD-PBE0": 4.0, "HISS": 3.1}, "range_in_decades": 1.0, "H's_rate_over_D's": 1.5}}}, {"hop": "from H on metal to a hydroxyl", "saddles_on_the_way": 1, "H_moves_Å": [2.49], "film's_change": {"furthest_move": "O by 0.51 Å", "move_over_0.5_Å": "1 O", "bonds_broken": "1 In–O", "bonds_made": "1 Zn–O"}, "saddle": {"its_unstable_mode_moves_most": "H", "hydrogen": [{"nearest_O_Å": 1.559, "its_metals": "In at 1.78 Å (4 O)", "Bader_charge_e": 0.01}], "atoms_within_3.5_Å_of_the_moving_H_xyz": "H 0.00 0.00 0.00; O 1.32 -0.60 0.56; In -1.57 -0.84 -0.04; O 1.41 1.93 -0.87; In 2.58 0.25 -1.11; In 0.48 -0.41 2.77; O -1.50 -0.99 2.30; O -1.08 -2.89 0.11; O -1.49 -1.69 -2.27; O 0.92 1.62 2.63; In 2.03 2.40 1.07; In 2.13 -2.49 0.75", "imaginary_wavenumber_cm⁻¹": 1066}, "end": {"hydrogen_is": "a hydroxyl", "hydrogen": [{"nearest_O_Å": 0.977, "next_O_Å": 2.64, "between_those_O_Å": 2.82, "nearest_O's_metals": "In at 2.09 Å (5 O), In at 2.29 Å (6 O), In at 2.65 Å (5 O)", "Bader_charge_e": 0.51}], "trapped_electrons": {"of_the_highest_filled_level": "In with 4 O has 29% (and gains 0.92 e)"}}, "end_over_the_start_eV": {"r²SCAN": 0.47, "HSE06": 0.35, "DD-PBE0": 0.37, "HISS": 0.49}, "barrier_eV": {"r²SCAN": 1.51, "HSE06": 1.49, "DD-PBE0": 1.51, "HISS": 1.66}, "barrier's_range_across_methods": {"eV": 0.16, "percent_of_their_mean": 11}, "zero-point_change_eV": -0.05, "rates": {"100 °C": {"prefactor_THz": 310.0, "log10_of_the_rate_per_second": {"r²SCAN": -5.9, "HSE06": -5.7, "DD-PBE0": -5.9, "HISS": -7.9}, "range_in_decades": 2.2, "H's_rate_over_D's": 2.4}, "250 °C": {"prefactor_THz": 170.0, "log10_of_the_rate_per_second": {"r²SCAN": -0.3, "HSE06": -0.1, "DD-PBE0": -0.3, "HISS": -1.7}, "range_in_decades": 1.6, "H's_rate_over_D's": 1.8}, "400 °C": {"prefactor_THz": 140.0, "log10_of_the_rate_per_second": {"r²SCAN": 2.8, "HSE06": 3.0, "DD-PBE0": 2.8, "HISS": 1.7}, "range_in_decades": 1.2, "H's_rate_over_D's": 1.6}}}, {"hop": "H moves among the metals", "saddles_on_the_way": 1, "H_moves_Å": [3.01], "film's_change": {"furthest_move": "O by 0.82 Å", "move_over_0.5_Å": "1 O and 1 Zn", "bonds_broken": "2 Zn–O", "bonds_made": "1 Zn–O"}, "saddle": {"its_unstable_mode_moves_most": "H", "hydrogen": [{"nearest_O_Å": 2.457, "its_metals": "In at 1.91 Å (5 O)", "Bader_charge_e": -0.44}], "atoms_within_3.5_Å_of_the_moving_H_xyz": "H 0.00 0.00 0.00; In -1.65 0.96 0.18; O 0.77 1.64 -1.66; In -0.22 -0.09 -2.56; O -2.10 -0.47 -1.45; O -2.26 -0.66 1.44; Zn 1.81 2.31 0.36; O -1.09 2.14 1.94; O 0.25 -0.87 3.12; Zn -1.02 -2.12 2.30; In -2.67 -2.04 -0.14; O -2.01 2.44 -1.29; Zn -1.12 0.53 3.21", "imaginary_wavenumber_cm⁻¹": 172}, "end": {"hydrogen_is": "H on metal", "hydrogen": [{"nearest_O_Å": 2.506, "its_metals": "Zn at 1.71 Å (3 O), In at 1.98 Å (5 O)", "Bader_charge_e": -0.43}]}, "end_over_the_start_eV": {"r²SCAN": 1.29, "HSE06": 1.32, "DD-PBE0": 1.33, "HISS": 1.42}, "barrier_eV": {"r²SCAN": 1.73, "HSE06": 1.79, "DD-PBE0": 1.79, "HISS": 1.95}, "barrier's_range_across_methods": {"eV": 0.22, "percent_of_their_mean": 12}, "zero-point_change_eV": -0.05, "rates": {"100 °C": {"prefactor_THz": 33.0, "log10_of_the_rate_per_second": {"r²SCAN": -9.9, "HSE06": -10.6, "DD-PBE0": -10.7, "HISS": -12.8}, "range_in_decades": 2.9, "H's_rate_over_D's": 1.4}, "250 °C": {"prefactor_THz": 25.0, "log10_of_the_rate_per_second": {"r²SCAN": -3.3, "HSE06": -3.8, "DD-PBE0": -3.9, "HISS": -5.4}, "range_in_decades": 2.1, "H's_rate_over_D's": 1.3}, "400 °C": {"prefactor_THz": 22.0, "log10_of_the_rate_per_second": {"r²SCAN": 0.4, "HSE06": 0.0, "DD-PBE0": -0.1, "HISS": -1.2}, "range_in_decades": 1.6, "H's_rate_over_D's": 1.2}}}], "notes": ["At the start, relaxing in HSE06 led to another structure, with a move of 0.6 Å, so that has no value."]}], "note_on_the_runs": "A run of rough relaxations has up to four, with the time of all and the steps of the longest.", "run_times": ["rough r²SCAN relaxations of a search, in our DFT code, 16 runs (168 atoms): 376 to 673 s each on 8 vCPUs (AMD EPYC, Intel Xeon).", "rough r²SCAN bands, with their saddles and descents, in our DFT code, 21 runs (168 atoms): 136 to 2,128 s each on 8 vCPUs (AMD EPYC, Intel Xeon).", "r²SCAN saddle search and single point, in our DFT code, 4 runs (168 atoms): 330 to 442 s each on 8 vCPUs (AMD EPYC).", "single points in HSE06, DD-PBE0, HISS, with the search for lower states, in our DFT code, 6 runs (168 atoms): 46 to 66 s each on one H200.", "HSE06 saddle search and single point, in our DFT code, 3 runs (168 atoms): 35 to 43 s each on one H200.", "r²SCAN relaxation and single point, in our DFT code, 3 runs (168 atoms): 259 to 354 s each on 8 vCPUs (AMD EPYC, Intel Xeon).", "HSE06 relaxation and single point, in our DFT code, 3 runs (168 atoms): 28 to 30 s each on one H200.", "the whole cell's rough r²SCAN force constants, by finite differences, in our DFT code, 4 runs (168 atoms): 183 to 220 s each on one H200."]}